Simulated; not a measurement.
{"series": "Adsorption of compounds of Ta on Ru(0001), with a full layer of H in fcc hollows", "what_changes": "the ligands", "about": "These values are gathered from the members' own records, and the series may have further members that aren't given here. A pair of members is compared in the methods that have both. The methods disagree on it if two put it in opposite orders, each by more than any stated margin, and it's otherwise too close to tell if one is within that margin. Signs are counted likewise. A percentage is null where the mean size is within the margin. Agreement between methods doesn't show that they're right.", "quantities": [{"quantity": "adsorption energy, in eV", "methods_and_checks": ["Plane-wave PAW DFT, with one adsorbate in a periodic slab's cell. A learned potential proposed the poses, r²SCAN+rVV10 relaxed the best, and the other functionals took its lowest structure, which they relaxed again on metals and left as it was elsewhere, so another form may be lower in them. Each value is for the lowest structure found in which the adsorbate stays whole, counted from the clean slab and the free adsorbate, and is negative for binding. A member that reacted in every start, or in effect in its lowest structure, is missing. Reactions weren't searched for and no barrier was calculated, so a member with no remark on a lower product may be only metastable too. Members can also differ in their cell, as each one's coverage shows, and unlike surfaces in their slab's thickness and in how fully they're ended."], "members": [{"member": "TaF5", "note": "1.0 per nm²; Ta partly bonded to the surface's H at 2.68 Å; counted from the monomer, though its vapour can be largely dimers; its class is unchecked against measurements", "r²SCAN+rVV10": -0.43, "rev-vdW-DF2": -0.26, "vdW-DF2": -0.29}, {"member": "TaCl5", "note": "1.0 per nm²; no bond to the surface; its class is unchecked against measurements", "r²SCAN+rVV10": -0.59, "rev-vdW-DF2": -0.46, "vdW-DF2": -0.44}, {"member": "Ta(NMe2)5", "note": "1.0 per nm²; no bond to the surface; the search also met a lower product of a reaction, at -1.33 eV in r²SCAN+rVV10; its class is unchecked against measurements", "r²SCAN+rVV10": -1.05, "rev-vdW-DF2": -0.89, "vdW-DF2": -0.85}, {"member": "Ta(NtBu)(NEt2)3", "note": "0.6 per nm²; no bond to the surface; the search also met a lower product of a reaction, at -1.80 eV in r²SCAN+rVV10; its class is unchecked against measurements", "r²SCAN+rVV10": -1.29, "rev-vdW-DF2": -1.07, "vdW-DF2": -0.97}], "agreement": {"margin": 0.05, "all methods": {"on_each_member's_sign": {"agree": 4, "disagree": 0}, "on_each_pair's_order": {"agree": 6, "disagree": 0}}, "rev-vdW-DF2 against r²SCAN+rVV10": {"on_each_member's_sign": {"agree": 4, "disagree": 0}, "on_each_pair's_order": {"agree": 6, "disagree": 0}, "mean_difference": 0.17, "mean_absolute_difference_as_percent_of_the_mean_size": 20.2, "mean_absolute_difference_in_changes_between_members_as_percent_of_their_mean_size": 9.2}, "vdW-DF2 against r²SCAN+rVV10": {"on_each_member's_sign": {"agree": 4, "disagree": 0}, "on_each_pair's_order": {"agree": 6, "disagree": 0}, "mean_difference": 0.203, "mean_absolute_difference_as_percent_of_the_mean_size": 24.1, "mean_absolute_difference_in_changes_between_members_as_percent_of_their_mean_size": 19.4}}}]}